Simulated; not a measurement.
{"material": "Fm-3m LaTe(100) on P6₃/mmc MoS₂(0001)", "family": "metals on semiconductors and insulators", "design": {"substrate": "MoS2", "film": "LaTe", "fit": 1}, "method": "One abrupt interface between two stoichiometric slabs in vacuum, at 0 K, with the film strained to the substrate. Indices are on the axes of each space group's standard setting. Each crystal was relaxed beforehand in r²SCAN+rVV10 in VASP. The learned potential PET-MAD ranked its faces and endings, and with D3 chose the arrangement, and but for magnetic metals and some other magnets set the film's thinning and inner displacements and each slab's far face, which DFT holds as they are. r²SCAN+rVV10 in our DFT code (PAW, 480 eV, dipole correction) relaxed up to 6 Å on each side of the interface, and the same atoms of each slab alone, for up to three pairs of endings. The values are those of the pair with the highest work of separation less the cost of its two cuts, which is the potential's less what the bare slabs gain in DFT. Band edges are those of the unstrained bulk crystals in HSE06, plus any spin–orbit shift from r²SCAN in VASP, lined up by the atoms' potentials in each slab's middle, and followed to the interface along any field there.", "check_against_measurements": {"summary": "The barriers were compared with published measurements on 249 pairs, whatever face was measured and with a pair's two barriers related by its measured gap, and were 0.45 eV off for electrons and 0.53 for holes (root mean square), with the largest misses on wide gaps. Their differences between two substrates under one metal beat predicting none, though for electrons only narrowly without the gaps of over 5 eV, but those between two metals on one substrate didn't: they were 0.44 eV off against 0.38, though 70% of those measured at 0.2 eV or more had the right sign. The works were compared with those of 62 pairs, mostly from liquid drops on ceramics or glass and then raised by 28% (the median by which the solid metals' calculated surface energies exceed their liquids' measured surface tensions), and were 0.76 J/m² too high on average, most of all on nitrides, SiC and diamond, and their differences were worse than predicting none (1.04 against 0.54 J/m²). The dipole is unchecked. Where two metals' barriers were calculated to differ by 0.65 eV or more, the measured difference was typically a third of that, so a ranking of metals is the calculation's, and may not hold in real contacts. The 25 electron barriers that were calculated at 0.6 eV or less, with 1.5 eV or more for holes, were 0.5 eV too low on average. About a fifth of the library was added after this comparison: most of its magnets, ordered alloys and semimetals, every crystal of over 24 atoms, and those with Pr, Nd or a noble gas. Eleven electron barriers with those metals, seven of them Cr's, were then 0.77 eV off, or 0.43 without Cr on BN, which was 2.2 eV too low. Three more were stopped unfinished.", "properties": {"electron barrier": {"bar": "missed, with an error in a change of substrate of 0.63 eV, against a bar of 0.40 and 1.31 for predicting no change", "least_change_taken_as_resolved": "0.65 eV"}, "hole barrier": {"bar": "missed, with an error in a change of substrate of 0.80 eV, against a bar of 0.40 and 1.71 for predicting no change", "least_change_taken_as_resolved": "0.8 eV"}}, "failed": {"a barrier's change between two metals on one substrate": "an error of 0.44 eV, against a bar of 0.40 and 0.38 for predicting no change", "work of separation": "an error in a change of 1.04 J/m², against a bar of 0.45 and 0.54 for predicting no change"}}, "known_limit": "Against measurements of liquid metals on crystals with a gap, this method's works of separation did worse than predicting no change. They are those of ideal, clean faces, and can be many times the measured ones, above all on diamond, SiC and nitrides.", "warnings": ["Nothing tests how far the two crystals would react in time, or whether this interface could be grown. Other faces, endings or oxygen contents can give very different values."], "substrate": {"formula": "MoS2", "space_group": "P6_3/mmc", "lattice_lengths_A": [3.175, 3.175, 12.402], "face": "(0001)", "cells_in_the_ending": 1, "outer_planes_before_relaxing": "S, Mo at 1.6 Å", "on_the_relaxed_bare_face": "each element's outermost atom lies at a depth of 0.0 Å for S and 1.6 Å for Mo", "hse06_gap_eV": 1.45, "r2scan_rvv10_gap_without_spin_orbit_coupling_eV": 1.01, "spin_orbit_coupling_included": true, "bare_ionisation_energy_eV": 5.73, "bare_electron_affinity_eV": 4.29}, "film": {"formula": "LaTe", "space_group": "Fm-3m", "lattice_lengths_A": [6.466, 6.466, 6.466], "face": "(100)", "cells_in_the_ending": 1, "outer_planes_before_relaxing": "LaTe, LaTe at 3.2 Å", "on_the_relaxed_bare_face": "each element's outermost atom lies at a depth of 0.0 Å for Te and 0.5 Å for La", "note": "The lattice lengths are the unstrained crystal's, and the bare levels the strained film's.", "bare_work_function_eV": 2.79}, "fit": "5 cells of LaTe(100) on 12 of MoS₂(0001), with [001] along [11-20], in 104.7 Å² and 184 atoms; the film is strained by +2.0% and −1.8% in the plane and +0.2% along its normal", "values": {"electron_barrier_eV": 0.45, "hole_barrier_eV": 0.99, "work_of_separation_J_per_m2": 0.7, "shortest_distance_across_A": 2.88, "interface_dipole_eV": -1.95}, "standard_errors": {}, "definitions": {"electron_barrier_eV": "The substrate's conduction edge less the Fermi level.", "hole_barrier_eV": "The Fermi level less the substrate's valence edge.", "work_of_separation_J_per_m2": "The energy to part the interface into two relaxed slabs, with the film still strained.", "shortest_distance_across_A": "The shortest distance between an atom of the substrate and one of the film.", "interface_dipole_eV": "How far joining raises the film's levels against the substrate's, from where a common vacuum level puts them."}, "search": ["the learned potential PET-MAD, with D3's dispersion, relaxed 32 placings, and has a work of separation of 1.03 J/m² for this one", "MoS₂ ends, before relaxing and in one cell of its face, in S, Mo at 1.6 Å", "LaTe ends, before relaxing and in one cell of its face, in LaTe, LaTe at 3.2 Å"], "other_endings": [], "bonding": "shortest distance across 2.88 Å (La–S, the film's atom first); contacts within 1.17 times their covalent radii and 0.7 Å of both atoms' shortest: La–S 12.4 per nm² at 2.88–3.40 Å", "structure": {"cell_A": [[6.35, 0.0, 0.0], [-3.175, 16.497, 0.0], [0.0, 0.0, 48.0]], "symbols": "S Mo S S Mo S S Mo S S Mo S S Mo S S Mo S S Mo S S Mo S S Mo S S Mo S S Mo S S Mo S S Mo S S Mo S S Mo S S Mo S S Mo S S Mo S S Mo S S Mo S S Mo S S Mo S S Mo S S Mo S S Mo S S Mo S S Mo S S Mo S S Mo S S Mo S S Mo S S Mo S S Mo S S Mo S S Mo S S Mo S S Mo S S Mo S S Mo S S Mo S S Mo S S Mo S S Mo S S Mo S S Mo S S Mo S S Mo S S Mo S La Te La Te La Te La Te La Te La Te La Te La Te La Te La Te La Te La Te La Te La Te La Te La Te La Te La Te La Te La Te", "substrate_atoms": 144, "positions_from_the_learned_potential_A": [[1.59, 0.92, 6.71], [-0.0, 1.83, 8.26], [1.59, 0.92, 9.82], [-0.0, 1.83, 12.87], [1.59, 0.92, 14.42], [-0.0, 1.83, 15.98], [1.59, 0.92, 19.07], [-0.0, 1.83, 20.62], [1.59, 0.92, 22.18], [0.0, 1.88, 25.18], [1.61, 0.9, 26.69], [0.0, 1.74, 28.26], [4.76, 0.92, 6.71], [3.17, 1.83, 8.26], [4.76, 0.92, 9.82], [3.17, 1.83, 12.87], [4.76, 0.92, 14.42], [3.17, 1.83, 15.98], [4.76, 0.92, 19.07], [3.17, 1.83, 20.62], [4.76, 0.92, 22.18], [3.18, 1.87, 25.16], [4.74, 0.89, 26.69], [3.18, 1.73, 28.3], [3.17, 3.67, 6.71], [1.59, 4.58, 8.26], [3.17, 3.67, 9.82], [1.59, 4.58, 12.87], [3.17, 3.67, 14.42], [1.59, 4.58, 15.98], [3.17, 3.67, 19.07], [1.59, 4.58, 20.62], [3.17, 3.67, 22.18], [1.59, 4.57, 25.25], [3.18, 3.64, 26.82], [1.62, 4.59, 28.45], [1.59, 6.42, 6.71], [-0.0, 7.33, 8.26], [1.59, 6.42, 9.82], [-0.0, 7.33, 12.87], [1.59, 6.42, 14.42], [-0.0, 7.33, 15.98], [1.59, 6.42, 19.07], [-0.0, 7.33, 20.62], [1.59, 6.42, 22.18], [0.0, 7.3, 25.2], [1.57, 6.41, 26.79], [0.0, 7.4, 28.32], [-0.0, 9.17, 6.71], [-1.59, 10.08, 8.26], [-0.0, 9.17, 9.82], [-1.59, 10.08, 12.87], [-0.0, 9.16, 14.42], [-1.59, 10.08, 15.98], [-0.0, 9.16, 19.07], [-1.59, 10.08, 20.62], [-0.0, 9.16, 22.18], [-1.59, 10.05, 25.12], [0.0, 9.18, 26.72], [-1.59, 10.15, 28.24], [-0.0, 3.67, 6.71], [4.76, 4.58, 8.26], [-0.0, 3.67, 9.82], [4.76, 4.58, 12.87], [-0.0, 3.67, 14.42], [4.76, 4.58, 15.98], [-0.0, 3.67, 19.07], [4.76, 4.58, 20.62], [-0.0, 3.67, 22.18], [4.76, 4.57, 25.25], [0.0, 3.68, 26.83], [4.73, 4.59, 28.45], [4.76, 6.42, 6.71], [3.17, 7.33, 8.26], [4.76, 6.42, 9.82], [3.17, 7.33, 12.87], [4.76, 6.42, 14.42], [3.17, 7.33, 15.98], [4.76, 6.42, 19.07], [3.17, 7.33, 20.62], [4.76, 6.42, 22.18], [3.18, 7.29, 25.21], [4.78, 6.41, 26.79], [3.18, 7.37, 28.32], [3.17, 9.17, 6.71], [1.59, 10.08, 8.26], [3.17, 9.17, 9.82], [1.59, 10.08, 12.87], [3.17, 9.16, 14.42], [1.59, 10.08, 15.98], [3.17, 9.16, 19.07], [1.59, 10.08, 20.62], [3.17, 9.16, 22.18], [1.6, 10.05, 25.12], [3.17, 9.17, 26.72], [1.6, 10.15, 28.24], [1.59, 11.92, 6.71], [-0.0, 12.83, 8.26], [1.59, 11.92, 9.82], [-0.0, 12.83, 12.87], [1.59, 11.91, 14.42], [-0.0, 12.83, 15.98], [1.59, 11.91, 19.07], [-0.0, 12.83, 20.62], [1.59, 11.91, 22.18], [0.0, 12.82, 25.05], [1.59, 11.92, 26.63], [0.01, 12.83, 28.14], [-0.0, 14.66, 6.71], [-1.59, 15.58, 8.26], [-0.0, 14.67, 9.82], [-1.59, 15.58, 12.87], [-0.0, 14.66, 14.42], [-1.59, 15.58, 15.98], [-0.0, 14.66, 19.07], [-1.59, 15.58, 20.62], [-0.0, 14.66, 22.18], [-1.59, 15.6, 25.08], [0.0, 14.65, 26.61], [-1.55, 15.53, 28.22], [-1.59, 11.92, 6.71], [3.17, 12.83, 8.26], [-1.59, 11.92, 9.82], [3.17, 12.83, 12.87], [-1.59, 11.91, 14.42], [3.17, 12.83, 15.98], [-1.59, 11.91, 19.07], [3.17, 12.83, 20.62], [-1.59, 11.91, 22.18], [3.18, 12.85, 25.08], [-1.58, 11.92, 26.63], [3.18, 12.84, 28.23], [3.17, 14.66, 6.71], [1.59, 15.58, 8.26], [3.17, 14.67, 9.82], [1.59, 15.58, 12.87], [3.17, 14.66, 14.42], [1.59, 15.58, 15.98], [3.17, 14.66, 19.07], [1.59, 15.58, 20.62], [3.17, 14.66, 22.18], [1.6, 15.6, 25.08], [3.18, 14.67, 26.66], [1.55, 15.53, 28.23], [-0.03, 6.29, 40.87], [3.14, 6.29, 41.29], [3.14, 6.28, 37.96], [-0.03, 6.28, 37.8], [-0.03, 6.28, 34.73], [3.14, 6.26, 34.51], [3.15, 6.15, 30.97], [-0.03, 6.33, 31.58], [-0.03, 12.89, 40.87], [3.14, 12.89, 41.29], [3.14, 12.88, 37.96], [-0.03, 12.88, 37.8], [-0.03, 12.88, 34.7], [3.14, 12.87, 34.58], [3.13, 12.88, 31.28], [-0.04, 12.87, 31.5], [3.14, 9.59, 40.87], [-0.03, 9.59, 41.29], [-0.03, 9.58, 37.96], [3.14, 9.58, 37.8], [3.15, 9.56, 34.68], [-0.03, 9.58, 34.55], [-0.01, 9.44, 30.53], [3.16, 9.55, 31.5], [3.14, 2.99, 40.87], [-0.03, 2.99, 41.29], [-0.03, 2.99, 37.96], [3.14, 2.99, 37.8], [3.14, 2.96, 34.71], [-0.03, 2.98, 34.53], [-0.02, 3.21, 30.65], [3.16, 2.94, 31.54], [3.14, 16.19, 40.87], [-0.03, 16.19, 41.29], [-0.03, 16.18, 37.96], [3.14, 16.18, 37.8], [3.14, 16.17, 34.69], [-0.03, 16.17, 34.49], [-0.02, 16.22, 30.76], [3.16, 16.22, 31.5]], "relaxed_positions_A": [[1.59, 0.92, 6.71], [-0.0, 1.83, 8.26], [1.59, 0.92, 9.82], [0.0, 1.83, 12.87], [1.59, 0.92, 14.42], [0.0, 1.83, 15.98], [1.59, 0.92, 19.07], [0.0, 1.83, 20.62], [1.59, 0.92, 22.18], [-0.01, 1.91, 25.32], [1.59, 0.87, 26.81], [-0.01, 1.8, 28.39], [4.76, 0.92, 6.71], [3.17, 1.83, 8.26], [4.76, 0.92, 9.82], [3.17, 1.83, 12.87], [4.76, 0.92, 14.42], [3.17, 1.83, 15.98], [4.76, 0.92, 19.07], [3.17, 1.83, 20.62], [4.76, 0.92, 22.18], [3.17, 1.88, 25.31], [4.75, 0.87, 26.81], [3.17, 1.71, 28.41], [3.17, 3.67, 6.71], [1.59, 4.58, 8.26], [3.17, 3.67, 9.82], [1.59, 4.58, 12.87], [3.17, 3.67, 14.42], [1.59, 4.58, 15.98], [3.17, 3.67, 19.07], [1.59, 4.58, 20.62], [3.17, 3.67, 22.18], [1.6, 4.57, 25.38], [3.17, 3.65, 26.96], [1.62, 4.57, 28.59], [1.59, 6.42, 6.71], [-0.0, 7.33, 8.26], [1.59, 6.42, 9.82], [0.0, 7.33, 12.87], [1.59, 6.42, 14.42], [0.0, 7.33, 15.98], [1.59, 6.42, 19.07], [0.0, 7.33, 20.62], [1.59, 6.42, 22.18], [-0.01, 7.3, 25.3], [1.5, 6.39, 26.93], [-0.01, 7.46, 28.5], [-0.0, 9.17, 6.71], [-1.59, 10.08, 8.26], [-0.0, 9.17, 9.82], [-1.59, 10.08, 12.87], [0.0, 9.16, 14.42], [-1.59, 10.08, 15.98], [0.0, 9.16, 19.07], [-1.59, 10.08, 20.62], [0.0, 9.16, 22.18], [-1.6, 10.03, 25.23], [-0.01, 9.18, 26.81], [-1.58, 10.14, 28.37], [-0.0, 3.67, 6.71], [4.76, 4.58, 8.26], [-0.0, 3.67, 9.82], [4.76, 4.58, 12.87], [0.0, 3.67, 14.42], [4.76, 4.58, 15.98], [0.0, 3.67, 19.07], [4.76, 4.58, 20.62], [0.0, 3.67, 22.18], [4.74, 4.57, 25.38], [-0.01, 3.73, 26.93], [4.72, 4.57, 28.6], [4.76, 6.42, 6.71], [3.17, 7.33, 8.26], [4.76, 6.42, 9.82], [3.17, 7.33, 12.87], [4.76, 6.42, 14.42], [3.17, 7.33, 15.98], [4.76, 6.42, 19.07], [3.17, 7.33, 20.62], [4.76, 6.42, 22.18], [3.17, 7.27, 25.39], [4.84, 6.38, 26.93], [3.17, 7.35, 28.42], [3.17, 9.17, 6.71], [1.59, 10.08, 8.26], [3.17, 9.17, 9.82], [1.59, 10.08, 12.87], [3.17, 9.16, 14.42], [1.59, 10.08, 15.98], [3.17, 9.16, 19.07], [1.59, 10.08, 20.62], [3.17, 9.16, 22.18], [1.59, 10.03, 25.23], [3.17, 9.21, 26.84], [1.56, 10.14, 28.37], [1.59, 11.92, 6.71], [-0.0, 12.83, 8.26], [1.59, 11.92, 9.82], [0.0, 12.83, 12.87], [1.59, 11.91, 14.42], [0.0, 12.83, 15.98], [1.59, 11.91, 19.07], [0.0, 12.83, 20.62], [1.59, 11.91, 22.18], [-0.01, 12.82, 25.17], [1.57, 11.89, 26.74], [-0.01, 12.83, 28.24], [-0.0, 14.66, 6.71], [-1.59, 15.58, 8.26], [-0.0, 14.67, 9.82], [-1.59, 15.58, 12.87], [0.0, 14.66, 14.42], [-1.59, 15.58, 15.98], [0.0, 14.66, 19.07], [-1.59, 15.58, 20.62], [0.0, 14.66, 22.18], [-1.6, 15.6, 25.2], [-0.01, 14.66, 26.73], [-1.54, 15.54, 28.37], [-1.59, 11.92, 6.71], [3.17, 12.83, 8.26], [-1.59, 11.92, 9.82], [3.17, 12.83, 12.87], [-1.59, 11.91, 14.42], [3.17, 12.83, 15.98], [-1.59, 11.91, 19.07], [3.17, 12.83, 20.62], [-1.59, 11.91, 22.18], [3.17, 12.86, 25.22], [-1.58, 11.9, 26.74], [3.17, 12.84, 28.34], [3.17, 14.66, 6.71], [1.59, 15.58, 8.26], [3.17, 14.67, 9.82], [1.59, 15.58, 12.87], [3.17, 14.66, 14.42], [1.59, 15.58, 15.98], [3.17, 14.66, 19.07], [1.59, 15.58, 20.62], [3.17, 14.66, 22.18], [1.59, 15.6, 25.2], [3.17, 14.72, 26.78], [1.53, 15.54, 28.37], [-0.02, 6.28, 40.95], [3.16, 6.28, 41.37], [3.16, 6.28, 38.03], [-0.01, 6.28, 37.88], [-0.01, 6.27, 34.8], [3.16, 6.27, 34.59], [3.16, 6.2, 31.14], [-0.01, 6.3, 31.65], [-0.02, 12.88, 40.95], [3.16, 12.88, 41.37], [3.16, 12.88, 38.03], [-0.01, 12.88, 37.88], [-0.01, 12.86, 34.73], [3.16, 12.87, 34.68], [3.16, 12.86, 31.39], [-0.01, 12.86, 31.54], [3.16, 9.58, 40.95], [-0.02, 9.58, 41.37], [-0.01, 9.58, 38.03], [3.16, 9.58, 37.88], [3.16, 9.57, 34.74], [-0.01, 9.57, 34.54], [-0.01, 9.49, 30.85], [3.16, 9.51, 31.55], [3.16, 2.99, 40.95], [-0.02, 2.99, 41.37], [-0.01, 2.98, 38.03], [3.16, 2.98, 37.88], [3.16, 2.97, 34.77], [-0.01, 2.98, 34.56], [-0.01, 3.14, 30.93], [3.16, 2.95, 31.61], [3.16, 16.18, 40.95], [-0.02, 16.18, 41.37], [-0.01, 16.18, 38.03], [3.16, 16.18, 37.88], [3.16, 16.18, 34.74], [-0.01, 16.17, 34.54], [-0.01, 16.19, 31.0], [3.16, 16.25, 31.54]], "largest_force_eV_per_A": 0.051}, "run_times": ["structure search with the learned potential PET-MAD and D3 (184 atoms): 343 s on 16 vCPUs (AMD EPYC).", "r²SCAN+rVV10 potentials and edges of a bulk crystal in our DFT code (6 atoms): 5 s on 16 vCPUs (Intel Xeon).", "HSE06 band edges of a bulk crystal in our DFT code (6 atoms): 6 s on 16 vCPUs (AMD EPYC).", "r²SCAN+rVV10 relaxation of a slab in our DFT code, 3 runs (40 to 184 atoms): 110 to 1,959 s each on 16 vCPUs (AMD EPYC, Intel Xeon).", "r²SCAN+rVV10 single point of a slab in our DFT code (184 atoms): 212 s on 60 vCPUs (Intel Xeon).", "r²SCAN+rVV10 single point of a slab in our DFT code, 2 runs (40 to 144 atoms): 72 to 235 s each on 16 vCPUs (AMD EPYC, Intel Xeon)."]}